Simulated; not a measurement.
{"material": "P6₃/mmc Nb₂GaC(0001) on P-3m1 HfS₂(0001)", "family": "metals on semiconductors and insulators", "design": {"substrate": "HfS2", "film": "Nb2GaC", "fit": 1}, "method": "One abrupt interface between two stoichiometric slabs in vacuum, at 0 K, with the film strained to the substrate. Indices are on the axes of each space group's standard setting. Each crystal was relaxed beforehand in r²SCAN+rVV10 in VASP. The learned potential PET-MAD ranked its faces and endings, and with D3 chose the arrangement, and but for magnetic metals and some other magnets set the film's thinning and inner displacements and each slab's far face, which DFT holds as they are. r²SCAN+rVV10 in our DFT code (PAW, 480 eV, dipole correction) relaxed up to 6 Å on each side of the interface, and the same atoms of each slab alone, for up to three pairs of endings. The values are those of the pair with the highest work of separation less the cost of its two cuts, which is the potential's less what the bare slabs gain in DFT. Band edges are those of the unstrained bulk crystals in HSE06, plus any spin–orbit shift from r²SCAN in VASP, lined up by the atoms' potentials in each slab's middle, and followed to the interface along any field there.", "check_against_measurements": {"summary": "The barriers were compared with published measurements on 249 pairs, whatever face was measured and with a pair's two barriers related by its measured gap, and were 0.45 eV off for electrons and 0.53 for holes (root mean square), with the largest misses on wide gaps. Their differences between two substrates under one metal beat predicting none, though for electrons only narrowly without the gaps of over 5 eV, but those between two metals on one substrate didn't: they were 0.44 eV off against 0.38, though 70% of those measured at 0.2 eV or more had the right sign. The works were compared with those of 62 pairs, mostly from liquid drops on ceramics or glass and then raised by 28% (the median by which the solid metals' calculated surface energies exceed their liquids' measured surface tensions), and were 0.76 J/m² too high on average, most of all on nitrides, SiC and diamond, and their differences were worse than predicting none (1.04 against 0.54 J/m²). The dipole is unchecked. Where two metals' barriers were calculated to differ by 0.65 eV or more, the measured difference was typically a third of that, so a ranking of metals is the calculation's, and may not hold in real contacts. The 25 electron barriers that were calculated at 0.6 eV or less, with 1.5 eV or more for holes, were 0.5 eV too low on average. About a fifth of the library was added after this comparison: most of its magnets, ordered alloys and semimetals, every crystal of over 24 atoms, and those with Pr, Nd or a noble gas. Eleven electron barriers with those metals, seven of them Cr's, were then 0.77 eV off, or 0.43 without Cr on BN, which was 2.2 eV too low. Three more were stopped unfinished.", "properties": {"electron barrier": {"bar": "missed, with an error in a change of substrate of 0.63 eV, against a bar of 0.40 and 1.31 for predicting no change", "least_change_taken_as_resolved": "0.65 eV"}, "hole barrier": {"bar": "missed, with an error in a change of substrate of 0.80 eV, against a bar of 0.40 and 1.71 for predicting no change", "least_change_taken_as_resolved": "0.8 eV"}}, "failed": {"a barrier's change between two metals on one substrate": "an error of 0.44 eV, against a bar of 0.40 and 0.38 for predicting no change", "work of separation": "an error in a change of 1.04 J/m², against a bar of 0.45 and 0.54 for predicting no change"}}, "known_limit": "Against measurements of liquid metals on crystals with a gap, this method's works of separation did worse than predicting no change. They are those of ideal, clean faces, and can be many times the measured ones, above all on diamond, SiC and nitrides.", "warnings": ["Nothing tests how far the two crystals would react in time, or whether this interface could be grown. Other faces, endings or oxygen contents can give very different values."], "caution": "Some of these results are doubtful; see the notes after them.", "substrate": {"formula": "HfS2", "space_group": "P-3m1", "lattice_lengths_A": [3.63, 3.63, 5.885], "face": "(0001)", "cells_in_the_ending": 1, "outer_planes_before_relaxing": "S, Hf at 1.4 Å, S at 2.9 Å", "on_the_relaxed_bare_face": "each element's outermost atom lies at a depth of 0.0 Å for S and 1.4 Å for Hf", "hse06_gap_eV": 1.85, "r2scan_rvv10_gap_without_spin_orbit_coupling_eV": 1.33, "spin_orbit_coupling_included": true, "bare_ionisation_energy_eV": 6.81, "bare_electron_affinity_eV": 4.96}, "film": {"formula": "Nb2GaC", "space_group": "P6_3/mmc", "lattice_lengths_A": [3.126, 3.126, 13.54], "face": "(0001)", "cells_in_the_ending": 1, "outer_planes_before_relaxing": "Nb, C at 1.2 Å, Nb at 2.5 Å", "on_the_relaxed_bare_face": "each element's outermost atom lies at a depth of 0.0 Å for Nb, 1.1 Å for C and 4.5 Å for Ga", "note": "The lattice lengths are the unstrained crystal's, and the bare levels the strained film's.", "bare_work_function_eV": 4.76}, "fit": "4 cells of Nb₂GaC(0001) on 3 of HfS₂(0001), with [2-1-10] along [1-100], in 34.2 Å² and 68 atoms; the film is strained by +0.6% and +0.6% in the plane and −0.5% along its normal", "values": {"electron_barrier_eV": 0.26, "hole_barrier_eV": 1.58, "work_of_separation_J_per_m2": 2.05, "shortest_distance_across_A": 2.41, "interface_dipole_eV": -0.46}, "standard_errors": {"electron_barrier_eV": 0.2, "hole_barrier_eV": 0.2, "interface_dipole_eV": 0.2}, "definitions": {"electron_barrier_eV": "The substrate's conduction edge less the Fermi level.", "hole_barrier_eV": "The Fermi level less the substrate's valence edge.", "work_of_separation_J_per_m2": "The energy to part the interface into two relaxed slabs, with the film still strained.", "shortest_distance_across_A": "The shortest distance between an atom of the substrate and one of the film.", "interface_dipole_eV": "How far joining raises the film's levels against the substrate's, from where a common vacuum level puts them.", "standard_errors": "Rough allowances for tied endings, a field in a slab, charge in r²SCAN's bands or a semimetal's gap on the k-mesh. They aren't statistical, and leave out the method's own error."}, "search": ["the learned potential PET-MAD, with D3's dispersion, relaxed 32 placings of 2 pairs of endings, and has a work of separation of 2.61 J/m² for this one", "HfS₂ ends, before relaxing and in one cell of its face, in S, Hf at 1.4 Å, S at 2.9 Å", "Nb₂GaC ends, before relaxing and in one cell of its face, in Nb, C at 1.2 Å, Nb at 2.5 Å"], "other_endings": [], "bonding": "shortest distance across 2.41 Å (Nb–S, the film's atom first); contacts within 1.17 times their covalent radii and 0.7 Å of both atoms' shortest: Nb–S 20.4 per nm² at 2.41–2.68 Å", "structure": {"cell_A": [[0.0, 6.287, 0.0], [-5.445, -3.144, 0.0], [0.0, 0.0, 48.0]], "symbols": "S Hf S S Hf S S Hf S S Hf S S Hf S S Hf S S Hf S S Hf S S Hf S S Hf S S Hf S S Hf S Ga Nb C Nb Ga Nb C Nb Ga Nb C Nb Ga Nb C Nb Ga Nb C Nb Ga Nb C Nb Ga Nb C Nb Ga Nb C Nb", "substrate_atoms": 36, "positions_from_the_learned_potential_A": [[-1.82, 1.04, 7.1], [-3.64, -0.01, 8.53], [-3.63, 2.09, 9.97], [-1.81, 1.05, 12.98], [-3.63, 0.0, 14.42], [-3.63, 2.1, 15.85], [-1.81, 1.05, 18.86], [-3.63, 0.0, 20.3], [-3.63, 2.1, 21.74], [-1.83, 1.07, 24.65], [-3.61, -0.06, 26.05], [-3.62, 2.1, 27.36], [-3.63, 4.18, 7.1], [-0.01, 6.27, 8.53], [-0.0, 2.09, 9.97], [-3.63, -2.1, 12.98], [0.0, 0.0, 14.42], [-5.44, -1.05, 15.85], [-3.63, -2.1, 18.86], [0.0, 0.0, 20.3], [-5.44, -1.05, 21.74], [-3.63, 4.17, 24.65], [-0.07, 0.03, 26.06], [-5.44, -1.04, 27.7], [-0.0, 4.18, 7.1], [-1.82, 3.13, 8.53], [-1.82, 5.23, 9.97], [-0.0, 4.19, 12.98], [-1.81, 3.14, 14.42], [-1.81, 5.24, 15.85], [-0.0, 4.19, 18.86], [-1.81, 3.14, 20.3], [-1.81, 5.24, 21.74], [-5.41, 1.06, 24.65], [-1.76, 3.2, 26.05], [-1.81, -1.04, 27.73], [-1.8, 5.25, 40.9], [-0.91, 3.68, 38.81], [-2.72, 3.67, 37.59], [-1.81, -1.04, 36.37], [-0.9, 3.68, 34.22], [-1.81, -1.04, 32.08], [-2.71, 3.71, 30.85], [-0.92, 3.66, 29.62], [-1.8, 2.1, 40.9], [-0.91, 0.53, 38.81], [-2.72, 0.53, 37.59], [-1.81, 2.1, 36.37], [-0.9, 0.53, 34.22], [-1.8, 2.1, 32.06], [-2.7, 0.51, 30.84], [-0.88, 0.52, 29.62], [-4.53, 3.67, 40.9], [-3.63, 2.1, 38.81], [-5.44, 2.1, 37.59], [-4.54, -2.61, 36.37], [-3.62, 2.1, 34.22], [-4.54, -2.6, 32.06], [-0.03, 5.24, 30.85], [-3.63, 2.11, 29.74], [-4.53, 0.53, 40.9], [-3.63, -1.04, 38.81], [-5.44, -1.04, 37.59], [-4.54, 0.53, 36.37], [-3.62, -1.04, 34.22], [-4.54, 0.52, 32.06], [-5.44, -1.04, 30.88], [-3.62, -1.02, 29.62]], "relaxed_positions_A": [[-1.82, 1.04, 7.1], [-3.64, -0.01, 8.53], [-3.63, 2.09, 9.97], [-1.81, 1.05, 12.98], [-3.63, 0.0, 14.42], [-3.63, 2.1, 15.85], [-1.81, 1.05, 18.86], [-3.63, 0.0, 20.3], [-3.63, 2.1, 21.74], [-1.83, 1.09, 24.66], [-3.59, -0.07, 26.07], [-3.63, 2.1, 27.38], [-3.63, 4.18, 7.1], [-0.01, 6.27, 8.53], [-0.0, 2.09, 9.97], [-3.63, -2.1, 12.98], [0.0, 0.0, 14.42], [-5.44, -1.05, 15.85], [-3.63, -2.1, 18.86], [0.0, 0.0, 20.3], [-5.44, -1.05, 21.74], [-3.65, 4.16, 24.67], [-0.08, 0.02, 26.08], [-5.44, -1.04, 27.7], [-0.0, 4.18, 7.1], [-1.82, 3.13, 8.53], [-1.82, 5.23, 9.97], [0.0, 4.19, 12.98], [-1.81, 3.14, 14.42], [-1.81, 5.24, 15.85], [0.0, 4.19, 18.86], [-1.81, 3.14, 20.3], [-1.81, 5.24, 21.74], [-5.41, 1.05, 24.67], [-1.76, 3.21, 26.09], [-1.81, -1.03, 27.73], [-1.8, 5.25, 40.93], [-0.91, 3.68, 38.83], [-2.72, 3.68, 37.61], [-1.81, -1.04, 36.4], [-0.9, 3.68, 34.25], [-1.81, -1.04, 32.1], [-2.72, 3.69, 30.86], [-0.92, 3.65, 29.68], [-1.8, 2.1, 40.93], [-0.91, 0.53, 38.83], [-2.72, 0.53, 37.61], [-1.81, 2.1, 36.4], [-0.9, 0.53, 34.25], [-1.8, 2.1, 32.09], [-2.71, 0.52, 30.86], [-0.88, 0.53, 29.68], [-4.53, 3.67, 40.93], [-3.63, 2.1, 38.83], [-5.44, 2.1, 37.61], [-4.54, -2.61, 36.4], [-3.62, 2.1, 34.25], [-4.54, -2.6, 32.09], [-0.01, 5.24, 30.86], [-3.62, 2.11, 29.79], [-4.53, 0.53, 40.93], [-3.63, -1.04, 38.83], [-5.44, -1.04, 37.61], [-4.54, 0.53, 36.4], [-3.62, -1.04, 34.25], [-4.54, 0.53, 32.09], [-5.44, -1.04, 30.91], [-3.64, -1.01, 29.68]], "largest_force_eV_per_A": 0.051}, "notes_on_the_results": {"warnings": ["The Fermi level has reached r²SCAN's own conduction band, whose carriers hold it back, so the barriers are less sure. The edges are read just behind the relaxed atoms."]}, "run_times": ["structure search with the learned potential PET-MAD and D3 (68 atoms): 64 s on 16 vCPUs (Intel Xeon).", "r²SCAN+rVV10 potentials and edges of a bulk crystal in our DFT code (3 atoms): 5 s on 16 vCPUs (AMD EPYC).", "HSE06 band edges of a bulk crystal in our DFT code (3 atoms): 8 s on 16 vCPUs (AMD EPYC).", "r²SCAN+rVV10 relaxation of a slab in our DFT code, 3 runs (32 to 68 atoms): 23 to 230 s each on 16 vCPUs (AMD EPYC, Intel Xeon).", "r²SCAN+rVV10 single point of a slab in our DFT code, 3 runs (32 to 68 atoms): 28 to 366 s each on 16 vCPUs (AMD EPYC, Intel Xeon)."]}